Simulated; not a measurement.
{"series": "On chlorides, heavier halides and chlorinated surfaces, a metal atom takes 1 en", "what_changes": "the surface", "about": "These values are gathered from the members' own records, and the series may have further members that aren't given here. A pair of members is compared in the methods that have both. The methods disagree on it if two put it in opposite orders, each by more than any stated margin, and it's otherwise too close to tell if one is within that margin. Signs are counted likewise. A percentage is null where the mean size is within the margin. Agreement between methods doesn't show that they're right.", "quantities": [{"quantity": "the energy to take up the last ligand, in eV"}, {"quantity": "the energy for the atom to leave with its ligands, in eV"}, {"quantity": "the energy of the whole removal from this site, in eV"}, {"quantity": "the energy of the whole removal from the bulk crystal, in eV", "methods_and_checks": ["A model of a step in thermal atomic layer etching. Materials and reagents are varied systematically, so this pair needn't be a known or workable etch. Each value is the energy of its equation's right side less the left, so a large positive one is a very unfavourable step. What isn't in square brackets is a gas. Each gas is the one written molecule, though some would condense or form dimers, as those of Al and Ga do strongly. Plane-wave PAW DFT, with no zero-point terms. Learned potentials proposed the structures, r²SCAN+rVV10 converged them, and any other method is a single point on those. RPBE has no dispersion term, so can put a state that dispersion binds, as it does a large adsorbed molecule, far too high. This sort of step hasn't been checked against measurements on surfaces. With two or more ligands on the atom, one search alone can miss a far lower form. "], "members": [{"member": "CoCl₂(10-14)", "note": "[Co's share of the crystal] + en → CoCl₂(en). It doesn't depend on the face.", "r²SCAN+rVV10": 0.11, "HSE06-D3(BJ)": 0.2, "rev-vdW-DF2": -0.04, "RPBE": -0.71, "ωB97M-V": 0.25}, {"member": "CoCl₂(10-14) with one added CoCl₂ unit", "note": "[Co's share of the crystal] + en → CoCl₂(en). It doesn't depend on the face.", "r²SCAN+rVV10": 0.11, "HSE06-D3(BJ)": 0.2, "rev-vdW-DF2": -0.04, "RPBE": -0.71, "ωB97M-V": 0.25}, {"member": "CuCl(110)", "note": "[Cu's share of the crystal] + en → CuCl(en). It doesn't depend on the face. Its own record lists a doubt.", "r²SCAN+rVV10": 0.44, "HSE06-D3(BJ)": 0.63, "rev-vdW-DF2": 0.24, "RPBE": -0.23, "ωB97M-V": 0.42}, {"member": "CuCl₂(001)", "note": "[Cu's share of the crystal] + en → CuCl₂(en). It doesn't depend on the face.", "r²SCAN+rVV10": 0.08, "HSE06-D3(BJ)": 0.19, "rev-vdW-DF2": 0.0, "RPBE": -0.55}, {"member": "FeCl₂(10-14)", "note": "[Fe's share of the crystal] + en → FeCl₂(en). It doesn't depend on the face. Its own record lists a doubt.", "r²SCAN+rVV10": 0.01, "HSE06-D3(BJ)": 0.19, "rev-vdW-DF2": -0.05, "RPBE": -0.76}, {"member": "LaCl₃(10-10)", "note": "[La's share of the crystal] + en → LaCl₃(en). It doesn't depend on the face.", "r²SCAN+rVV10": 1.37, "HSE06-D3(BJ)": 1.54, "rev-vdW-DF2": 1.19, "RPBE": -0.01, "ωB97M-V": 1.6}, {"member": "MgCl₂(10-14)", "note": "[Mg's share of the crystal] + en → MgCl₂(en). It doesn't depend on the face.", "r²SCAN+rVV10": 0.39, "HSE06-D3(BJ)": 0.51, "rev-vdW-DF2": 0.3, "RPBE": -0.24, "ωB97M-V": 0.44}, {"member": "MnCl₂(10-14)", "note": "[Mn's share of the crystal] + en → MnCl₂(en). It doesn't depend on the face.", "r²SCAN+rVV10": 0.35, "HSE06-D3(BJ)": 0.52, "rev-vdW-DF2": 0.14, "RPBE": -0.45, "ωB97M-V": 0.48}, {"member": "NiCl₂(10-14)", "note": "[Ni's share of the crystal] + en → NiCl₂(en). It doesn't depend on the face.", "r²SCAN+rVV10": 0.23, "HSE06-D3(BJ)": 0.25, "rev-vdW-DF2": 0.14, "RPBE": -0.54, "ωB97M-V": 0.28}, {"member": "NiCl₂(10-14) with one added NiCl₂ unit", "note": "[Ni's share of the crystal] + en → NiCl₂(en). It doesn't depend on the face.", "r²SCAN+rVV10": 0.23, "HSE06-D3(BJ)": 0.25, "rev-vdW-DF2": 0.14, "RPBE": -0.54, "ωB97M-V": 0.28}, {"member": "α-PdCl₂(110)", "note": "[Pd's share of the crystal] + en → PdCl₂(en). It doesn't depend on the face.", "r²SCAN+rVV10": -0.2, "HSE06-D3(BJ)": -0.05, "rev-vdW-DF2": -0.3, "RPBE": -0.87}, {"member": "δ-ZnCl₂(100)", "note": "[Zn's share of the crystal] + en → ZnCl₂(en). It doesn't depend on the face.", "r²SCAN+rVV10": -0.19, "HSE06-D3(BJ)": -0.08, "rev-vdW-DF2": -0.23, "RPBE": -0.65, "ωB97M-V": -0.16}], "agreement": {"margin": 0.03, "all methods but RPBE": {"on_each_member's_sign": {"agree": 8, "disagree": 3, "too_close_to_tell": 1}, "on_each_pair's_order": {"agree": 49, "disagree": 3, "too_close_to_tell": 14}}, "all methods": {"on_each_member's_sign": {"agree": 2, "disagree": 9, "too_close_to_tell": 1}, "on_each_pair's_order": {"agree": 44, "disagree": 6, "too_close_to_tell": 16}}, "HSE06-D3(BJ) against r²SCAN+rVV10": {"on_each_member's_sign": {"agree": 11, "disagree": 0, "too_close_to_tell": 1}, "on_each_pair's_order": {"agree": 57, "disagree": 0, "too_close_to_tell": 9}, "mean_difference": 0.118, "mean_absolute_difference_as_percent_of_the_mean_size": 38.3, "mean_absolute_difference_in_changes_between_members_as_percent_of_their_mean_size": 16.0}, "rev-vdW-DF2 against r²SCAN+rVV10": {"on_each_member's_sign": {"agree": 8, "disagree": 2, "too_close_to_tell": 2}, "on_each_pair's_order": {"agree": 56, "disagree": 1, "too_close_to_tell": 9}, "mean_difference": -0.12, "mean_absolute_difference_as_percent_of_the_mean_size": 38.8, "mean_absolute_difference_in_changes_between_members_as_percent_of_their_mean_size": 15.7}, "ωB97M-V against r²SCAN+rVV10": {"on_each_member's_sign": {"agree": 9, "disagree": 0}, "on_each_pair's_order": {"agree": 27, "disagree": 2, "too_close_to_tell": 7}, "mean_difference": 0.0889, "mean_absolute_difference_as_percent_of_the_mean_size": 24.6, "mean_absolute_difference_in_changes_between_members_as_percent_of_their_mean_size": 20.1}, "RPBE against r²SCAN+rVV10": {"on_each_member's_sign": {"agree": 2, "disagree": 8, "too_close_to_tell": 2}, "on_each_pair's_order": {"agree": 55, "disagree": 3, "too_close_to_tell": 8}, "mean_difference": -0.766, "mean_absolute_difference_as_percent_of_the_mean_size": 247.7, "mean_absolute_difference_in_changes_between_members_as_percent_of_their_mean_size": 51.4}}}]}